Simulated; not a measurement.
{"formula": "Au2B2Se3S", "space_group": "C2", "property": "spontaneous polarisation and its reversal", "method": {"name": "r²SCAN, with a search for a non-polar structure from which the Berry phase could be followed, at 0 K", "program": "The DFT code, with our own scripts for that search", "known_error": "The error of these figures isn't known, since our tests against measurement counted no such run."}, "notes": ["Of five far references that were found, DFT was given only the two that a learned potential, PET-OMat, chose after relaxing each itself. No value here is the potential's.", "References were sought only in the crystal's primitive cell. An antipolar order that needs a larger cell wasn't tried, and could lie far lower, even below the crystal.", "The search can miss a real ferroelectric, as in our tests it did NaNO₂, which reverses by turning its groups.", "The values leave out spin–orbit coupling.", "The remaining notes are on the crystal's structure and ground state.", "The gap in r²SCAN is typically 20 to 30% too narrow, by our tests."], "caution": "Some of these results are doubtful; see the notes after them.", "values": {"spontaneous_polarisation_μC_per_cm2": null, "switching_barrier_upper_bound_meV_per_atom": null, "polar_well_depth_upper_bound_meV_per_atom": null, "ideal_switching_field_upper_bound_MV_per_cm": null}, "structure": {"cell": {"a": 10.797, "b": 5.687, "c": 5.507, "beta": 120.98}, "sites": [["Au", "4c", 0.1133, 0, 0.7947], ["B", "4c", 0.1219, 0.5025, 0.3771], ["Se", "2a", 0, 0.69, 0], ["Se", "4c", 0.2313, 0.2325, 0.3024], ["S", "2b", 0, 0.3539, 0.5]], "relaxed_in": "r²SCAN", "starting_structure": "a guess, made by putting other elements into a structure that a learned potential had relaxed, and scaling its cell"}, "ground_state": {"method": "r²SCAN", "program": "dft", "energy_above_hull_meV_per_atom": 235, "magnetic_order": "none"}, "notes_on_the_results": {"notes": ["This run failed a check, so its figures are only in these notes, as calculated, and aren't given as values. The non-polar structure that was found is so distant that, without a firm path to it, it says little of the polar well.", "No polarisation or barrier is given. The reference is a non-polar structure halfway to the reversed crystal, but it has no gap, or one under 0.15 eV, in r²SCAN (whose gaps are usually too narrow). Each atom is taken straight to a nearby place of its kind in the reversed copy, so routes on which a group turns far, and most on which layers slide, aren't tried.", "Relaxed with its symmetry held, the reference has space group C222, and came out 686 meV per atom above the crystal.", "With its own axes and origin, it has a = 6.719 Å, b = 10.439 Å and c = 4.063 Å, with Au at 4g (0, 0.3433, 0), B at 4h (0, 0.0824, 0.5), Se at 2c (0.5, 0, 0.5), Se at 4k (0.25, 0.25, 0.4168) and S at 2a (0, 0, 0).", "Another reference, in space group C2/m, lies 692 meV per atom above the crystal. It gives no polarisation, since it has no gap, or one under 0.15 eV, in r²SCAN (whose gaps are usually too narrow).", "The reference lies so high that it says little of how firmly the crystal is polar, and no depth is given for the polar well.", "The search found only far references, which take a large shear, or a shift of over 1.2 Å for some atom or 0.56 Å as a root mean square. A real crystal may well not switch by so long a route.", "The remaining notes are on the crystal's structure and ground state.", "The crystal's relaxation moved far from the starting structure."]}, "run_times": {"this_property": ["The learned potential PET-OMat, screening of polarisation-switching paths (8 atoms, 5 paths): 26 s on 4 vCPUs (Intel Xeon).", "r²SCAN relaxation, 2 runs (8 atoms): 29 s (4×4×4 k-mesh, 14 steps) and 33 s (72 k-points, 12 steps) on 4 vCPUs.", "r²SCAN relaxation, 3 runs (8 atoms): from 15 s (648 k-points, 6 steps) to 19 s (180 k-points, 6 steps) on 16 vCPUs, summing to 52 s.", "r²SCAN single point (8 atoms, 432 k-points): 14 s on 16 vCPUs (Intel Xeon).", "r²SCAN single point (8 atoms, 648 k-points): 18 s on 4 vCPUs (AMD EPYC).", "Together these used 25 vCPU-minutes."]}}